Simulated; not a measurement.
{"formula": "Cs2LiYAt6", "space_group": "Fm-3m", "property": "relaxed structure and formation energy", "method": {"name": "r²SCAN+rVV10", "program": "our DFT code", "known_error": "On compounds with a large volume per atom in our tests, it missed measured formation enthalpies by 0.06 eV per atom and volumes by 1.7% on average."}, "notes": ["A learned potential took the relaxation's first steps, and DFT finished it. No distortion of lower symmetry was looked for, except any that an order of spins or orbitals brings, so the crystal may be unstable against one.", "The values with spin–orbit coupling rest on a further run, with no atom moved. All the others leave it out. In our tests on six compounds, our DFT code and VASP differed by 0.01 eV per atom on average in the coupling's effect on the formation energy.", "The hull is built from a list of measured and predicted phases of these elements, in the same method. Most of those were relaxed by a learned potential and then loosely by DFT, which in a few left the potential's cell as it was.", "Our list of phases has no other structure of this formula, so none was compared.", "Nearly all the compounds of At from which the hull is built are copies of like elements' compounds, so a missing competing phase is likelier than usual.", "Spin–orbit coupling, left out unless a result names it, is strong in At. In our r²SCAN tests it raised four astatides' formation energies by 0.2 eV per At atom, lowered KAtF₄'s by as much, and narrowed the astatides' gaps by up to 0.9 eV.", "Astatine has no stable isotope, so this crystal is radioactive.", "The gap in r²SCAN+rVV10 is typically 20 to 30% too narrow, by our tests.", "With spin–orbit coupling a gap in r²SCAN+rVV10 is usually too narrow, so it needn't be nearer the real one than the gap without."], "structure": {"cell": {"a": 12.193}, "sites": [["Cs", "8c", 0.25, 0.25, 0.25], ["Li", "4a", 0, 0, 0], ["Y", "4b", 0.5, 0.5, 0.5], ["At", "24e", 0.2469, 0, 0]], "relaxed_in": "r²SCAN+rVV10", "before_relaxation": {"source": "a guess, made by putting other elements into another crystal's structure, with its cell estimated from like compounds, by learned potentials and a fit to DFT's volumes", "space_group": "Fm-3m", "cell": {"a": 12.319}, "sites": [["Cs", "8c", 0.25, 0.25, 0.25], ["Li", "4a", 0, 0, 0], ["Y", "4b", 0.5, 0.5, 0.5], ["At", "24e", 0.2477, 0, 0]]}}, "values": {"formation_energy_eV_per_atom": -1.416, "energy_above_hull_meV_per_atom": 13, "band_gap_eV": 2.97, "gap_is_direct": true, "least_direct_gap_eV": 2.97, "density_g_per_cm3": 5.94, "volume_Å3_per_atom": 45.31, "magnetic_order": "none", "formation_energy_with_spin_orbit_eV_per_atom": -1.289, "band_gap_with_spin_orbit_eV": 2.38, "least_direct_gap_with_spin_orbit_eV": 2.38, "dimensions_of_bonding": 3, "is_polar": false, "nearest_neighbours_Å": {"Li–At": 3.01, "Y–At": 3.09, "Cs–At": 4.31}, "neighbours": {"Cs": "12 At at 4.31 Å [CsAt₁₂ cuboctahedron]", "Li": "6 At at 3.01 Å [LiAt₆ octahedron]", "Y": "6 At at 3.09 Å [YAt₆ octahedron]", "At": "1 Li at 3.01 Å, 1 Y at 3.09 Å and 4 Cs at 4.31 Å"}, "lowest_mixture_of_other_formulas": [{"formula": "Cs3Y2At9", "space_group": "P6_3/mmc", "share_of_atoms": 0.467, "formation_energy_eV_per_atom": -1.477, "structure_is_by_analogy": true}, {"formula": "Cs3YAt6", "space_group": "P4_2/m", "share_of_atoms": 0.333, "formation_energy_eV_per_atom": -1.531, "structure_is_by_analogy": true}, {"formula": "LiAt", "space_group": "P6_3/mmc", "share_of_atoms": 0.2, "formation_energy_eV_per_atom": -1.147, "structure_is_by_analogy": true}], "energy_above_that_mixture_meV_per_atom": 13}, "notes_on_the_results": {"notes": ["The formation energy is relative to bcc Cs, bcc Li, hcp Y (ferromagnetic in r²SCAN+rVV10, unlike the real metal; the moments lower that metal by about 40 meV per Y atom) and solid At₂ (a calculated form, as the solid has never been made).", "The relaxed crystal is itself among the listed phases, one built by analogy with a form of Cs₂LiYI₆.", "No moments survive from a start with parallel spins.", "The band gap is direct, at Γ."]}, "run_times": {"relaxation_and_ground_state": ["The learned potential PET-MAD, first guess at the structure, which DFT may not use (10 atoms): 12 s on 4 vCPUs (AMD EPYC).", "Our DFT code, r²SCAN+rVV10 single point, 2 runs (10 atoms): 25 s (16 k-points) and 60 s (3×3×3 k-mesh, spin-polarised) on 4 vCPUs (Intel Xeon).", "Our DFT code, r²SCAN+rVV10 relaxation (10 atoms, 3×3×3 k-mesh, 16 steps): 5.0 min on 4 vCPUs (Intel Xeon).", "Our DFT code, r²SCAN+rVV10 relaxation (10 atoms, 5×5×5 k-mesh, 2 steps): 21 s on 16 vCPUs (Intel Xeon).", "Our DFT code, r²SCAN+rVV10 single point with band energies, 2 runs (10 atoms, 3×3×3 k-mesh): 25 s (bands at 2 k-points) and 69 s (bands at 22 k-points) on 4 vCPUs (Intel Xeon).", "Our DFT code, r²SCAN+rVV10+SOC single point with band energies, 2 runs (10 atoms, 16 k-points): 76 s (bands at 6 k-points) and 4.7 min (with a search for the band edges over many further k-points) on 16 vCPUs (Intel Xeon).", "Together these used 2.2 vCPU-hours."]}}